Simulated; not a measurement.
{"property": "how strain changes a point defect's energies", "host": "β-Si3N4", "formula": "Si3N4", "defect": "Si on a site of N paired with an interstitial O", "symbol": "Si_N–O_i", "method": "Plane-wave PAW DFT, in a supercell of 168 sites with one k-point away from Γ, Gaussian smearing of 0.01 eV and no symmetry, at 0 K and without vibrations, dispersion or spin–orbit coupling. Each charge starts from its own lowest site, structure and spin, which a search of many sites, rebonded shapes and random moves had found in r²SCAN and HSE06, without strain and with an older build. HSE06 relaxed the atoms to 0.005 eV/Å without strain, and to 0.01 at each strain of the series. DD-r²SCAN and r²SCAN each moved the atoms again, without strain. Each method has its own lattice and elastic constants, and its cutoff's middle is 510 eV in HSE06, 570 eV in DD-r²SCAN and 570 eV in r²SCAN. DD-r²SCAN is a dielectric-dependent global hybrid on r²SCAN, whose 24.8% of exact exchange is the inverse of r²SCAN's optical permittivity. Each relaxed cell was searched for lower electronic states. A strained one starts from the unstrained structure and magnetic order, so another form may come lower under strain. Dipoles come from the stress less the perfect supercell's, averaged over the defect's own symmetry. Charged formation energies have Kumagai and Oba's correction, with r²SCAN's static permittivity and its slope in the strain. Their dipoles take the band edge's own slope, in place of the program's estimated offset.", "known_error": "Against measurements, and as a share of their mean size, HSE06 missed the volumes of 12 dopants in Si, Ge, GaAs and diamond by 20% on average, the pressure shifts of 16 levels in Si, Ge, GaAs and InP by 19%, and the traceless dipoles of 6 defects in Si and diamond by 26%, with every clear sign right. Most of those levels' shifts are largely the band's own. No other host was checked, and so no oxide or nitride.", "definitions": "Strain and stress are positive in tension. The conventional cell's a lies along x and its b in the plane of x and y, and tensors are listed as xx, yy, zz, yz, xz and xy. The elastic dipole is minus the formation energy's slope in the strain, with the atoms' chemical potentials fixed. The relaxation volume is that energy's slope in the pressure, where 1 Å³ is 6.24 meV/GPa. It's the crystal's change of volume at a fixed number of sites. An atom's listed neighbours are only its nearest, and may leave out bonds that are over about a tenth longer. A charged defect's values depend on where its electrons go, and have the Fermi level tied to the valence band's top unless they name the conduction band. Where a strain splits either edge, dipoles and slopes take its mean, while the series takes the highest valence state and the lowest conduction one. Under biaxial strain the crystal is a film on the named plane with a free face, and under uniaxial stress a bar along the named direction with free sides, both by linear elasticity. Slopes are for the printed orientation under each equivalent plane or direction. The series takes at each sign the one that lowers the energy most, as if the defect could turn. Each charge is oriented and turned by itself, so the difference of two charges' printed slopes needn't be a level's. The values hold only for the printed form and its copies under the host's symmetry. Any form on an unlike site or along an unlike bond wasn't strained, though it can lie close in energy and have slopes of the other sign.", "notes": ["By the search it can also take the charge +1 and +3, at which it wasn't strained."], "host_crystal": {"space_group": "P6_3/m", "a_b_c_Å": {"HSE06": [7.598, 7.598, 2.903], "DD-r²SCAN": [7.566, 7.566, 2.892], "r²SCAN": [7.605, 7.605, 2.906]}, "volume_per_atom_Å3": {"HSE06": 10.36, "DD-r²SCAN": 10.24, "r²SCAN": 10.4}, "bulk_modulus_GPa": {"HSE06": 257, "DD-r²SCAN": 269, "r²SCAN": 254}, "elastic_constants_in_HSE06_GPa": {"C11": 439, "C12": 199, "C13": 116, "C33": 571, "C44": 109, "C66": 120}, "band_gap_eV": {"HSE06": 5.78, "DD-r²SCAN": 7.01, "r²SCAN": 4.99}, "gap_under_pressure_meV_per_GPa": {"HSE06": 13.8, "DD-r²SCAN": 14.1, "r²SCAN": 14.4}, "dipole_to_add_per_unit_charge_for_the_conduction_band_in_HSE06_eV": [-4.3, -4.3, 21.1, 0.0, 0.0, 0.0]}, "states": [{"charge": -1, "net_spin_μB": 0, "structure_in_HSE06": {"point_group_within_0.1_Å": "m", "in_words": "One O lies between the sites, with 1 Si at 1.63 Å and 1 Si at 1.80 Å. One Si has 1 O at 1.63 Å and 3 Si at 2.13 to 2.14 Å, and lies 0.54 Å from a site of N, which in the perfect crystal has 3 neighbours at a mean 1.73 Å. The host's other largest moves are Si by 0.44 Å and Si by 0.31 Å.", "nearest_atoms_Å": ["O 0.58 -0.58 0.00", "Si -0.58 0.57 0.00", "Si 2.15 0.30 0.00", "Si -2.58 -0.16 0.00", "Si 0.11 1.69 -1.70", "Si 0.11 1.69 1.70"]}, "elastic_dipole_eV": {"HSE06": [23.1, 20.3, 34.7, 0.0, 0.0, -0.3], "DD-r²SCAN": [24.4, 21.2, 36.1, 0.0, 0.0, -0.2], "r²SCAN": [23.7, 20.7, 34.7, 0.0, 0.0, -0.1]}, "relaxation_volume_Å3": {"HSE06": 16.1, "DD-r²SCAN": 16.0, "r²SCAN": 16.4}, "relaxation_volume_with_the_Fermi_level_at_the_conduction_band_Å3": {"HSE06": 13.9, "DD-r²SCAN": 13.8, "r²SCAN": 14.1}, "slopes_of_the_formation_energy": {"meV_per_%_of_biaxial_strain": {"(0 0 1)": {"HSE06": -293, "DD-r²SCAN": -311, "r²SCAN": -306}}, "meV_per_%_of_strain_under_uniaxial_stress": {"[1 0 0]": {"HSE06": -104, "DD-r²SCAN": -113, "r²SCAN": -110}, "[1 1 0]": {"HSE06": -71, "DD-r²SCAN": -75, "r²SCAN": -76}, "[0 1 0]": {"HSE06": -78, "DD-r²SCAN": -81, "r²SCAN": -79}}}}, {"charge": -3, "net_spin_μB": 0, "structure_in_HSE06": {"point_group_within_0.1_Å": "1", "in_words": "One O lies between the sites, with 3 Si at 1.77 to 1.85 Å. One Si lies between the sites, with 3 Si at 2.23 to 2.28 Å and 1 Si at 2.50 Å. A site of N, which in the perfect crystal has 3 neighbours at a mean 1.73 Å, is empty, with 1 Si at 1.58 Å and 2 Si at 1.74 to 1.79 Å from its middle. The host's other largest moves are N by 0.39 Å, N by 0.35 Å and N by 0.30 Å.", "nearest_atoms_Å": ["Si 1.38 0.15 0.26", "O -1.19 -0.32 -0.40", "Si -0.17 1.02 -1.18", "Si -0.05 -1.57 0.10", "Si -0.05 1.15 1.64", "Si -2.77 -1.13 0.05", "N -3.34 -0.24 -1.40", "Si 1.93 2.58 0.14", "N 1.10 2.49 1.73", "N 1.07 2.40 -1.39"]}, "elastic_dipole_eV": {"HSE06": [0.7, 23.9, 25.3, 0.1, 5.5, 9.4], "DD-r²SCAN": [0.8, 25.5, 26.3, 0.2, 5.9, 9.6], "r²SCAN": [1.9, 24.9, 25.8, 0.1, 5.6, 9.2]}, "relaxation_volume_Å3": {"HSE06": 10.2, "DD-r²SCAN": 10.3, "r²SCAN": 10.9}, "relaxation_volume_with_the_Fermi_level_at_the_conduction_band_Å3": {"HSE06": 3.6, "DD-r²SCAN": 3.5, "r²SCAN": 4.0}, "slopes_of_the_formation_energy": {"meV_per_%_of_biaxial_strain": {"(0 0 1)": {"HSE06": -143, "DD-r²SCAN": -158, "r²SCAN": -166}}, "meV_per_%_of_strain_under_uniaxial_stress": {"[1 0 0]": {"HSE06": 124, "DD-r²SCAN": 130, "r²SCAN": 116}, "[1 1 0]": {"HSE06": -240, "DD-r²SCAN": -252, "r²SCAN": -244}, "[0 1 0]": {"HSE06": -9, "DD-r²SCAN": -15, "r²SCAN": -16}}}}], "levels": [{"transition": "(-1/-3)", "above_the_valence_band_eV": {"HSE06": 4.84, "DD-r²SCAN": 5.5, "r²SCAN": 4.2}, "growth_of_its_distance_from_the_valence_band_meV_per_GPa": {"HSE06": -18, "DD-r²SCAN": -18, "r²SCAN": -17}, "growth_of_its_distance_from_the_conduction_band_meV_per_GPa": {"HSE06": 32, "DD-r²SCAN": 32, "r²SCAN": 32}}], "agreement_of_the_methods": "Each of the defect's volumes and slopes has 3 methods. Of the 14 that aren't close to zero, they agree on every sign, and their range is a median 6% of the largest size. They agree on the order of the charges' volumes.", "series_in_HSE06": {"hydrostatic_pressure": {"volume_change_%": [-1.5, 0.0, 1.5], "pressure_GPa": [3.96, 0.0, -3.74], "band_gap_eV": [5.837, 5.784, 5.731], "charge_-1": {"change_in_formation_energy_meV": [386, 0, -386], "mean_distance_from_O_to_its_2_nearest_Si_Å": [1.717, 1.716, 1.715], "mean_distance_from_Si_to_its_1_nearest_O_Å": [1.63, 1.632, 1.634]}, "charge_-3": {"change_in_formation_energy_meV": [236, 0, -253], "mean_distance_from_O_to_its_3_nearest_Si_Å": [1.81, 1.817, 1.824], "mean_distance_from_Si_to_its_3_nearest_Si_Å": [2.248, 2.25, 2.251]}, "(-1/-3)_above_the_valence_band_eV": [4.769, 4.844, 4.911]}, "biaxial_strain_on_(0 0 1)": {"strain_%": [-2.0, -1.0, 0.0, 1.0, 2.0], "stress_GPa": [-12.24, -6.02, 0.0, 5.8, 11.34], "volume_change_per_unit_strain": 1.59, "band_gap_eV": [5.433, 5.61, 5.784, 5.918, 5.763], "rise_of_the_valence_top_beyond_its_mean_slope_meV": [2, 1, 0, 1, 4], "charge_-1": {"change_in_formation_energy_meV": [576, 291, 0, -295, -596], "mean_distance_from_O_to_its_2_nearest_Si_Å": [1.711, 1.714, 1.716, 1.717, 1.716], "mean_distance_from_Si_to_its_1_nearest_O_Å": [1.629, 1.63, 1.632, 1.634, 1.637]}, "charge_-3": {"change_in_formation_energy_meV": [214, 123, 0, -156, -352], "mean_distance_from_O_to_its_3_nearest_Si_Å": [1.8, 1.808, 1.817, 1.824, 1.829], "mean_distance_from_Si_to_its_3_nearest_Si_Å": [2.248, 2.249, 2.25, 2.251, 2.253]}, "(-1/-3)_above_the_valence_band_eV": [4.663, 4.76, 4.844, 4.913, 4.966]}, "uniaxial_stress_along_[1 0 0]_unless_another_is_named": {"strain_%": [-1.0, 0.0, 1.0], "stress_GPa": [-3.38, 0.0, 3.43], "volume_change_per_unit_strain": 0.46, "band_gap_eV": [5.732, 5.784, 5.831], "charge_-1": {"direction": ["[1 1 0]", null, "[1 0 0]"], "change_in_formation_energy_meV": [66, 0, -105], "mean_distance_from_O_to_its_2_nearest_Si_Å": [1.716, 1.716, 1.722], "mean_distance_from_Si_to_its_1_nearest_O_Å": [1.634, 1.632, 1.633]}, "charge_-3": {"direction": ["[1 0 0]", null, "[1 1 0]"], "change_in_formation_energy_meV": [-128, 0, -236], "mean_distance_from_O_to_its_3_nearest_Si_Å": [1.815, 1.817, 1.825], "mean_distance_from_Si_to_its_3_nearest_Si_Å": [2.248, 2.25, 2.249]}, "(-1/-3)_above_the_valence_band_eV": [4.747, 4.844, 4.778]}}, "run_times": ["HSE06 relaxation and search for lower states of the perfect supercell, in the DFT code (168 atoms): 25 s on one H200.", "HSE06 relaxation and search for lower states, in the DFT code, 2 runs (169 atoms): 24 to 26 s each on one H100.", "HSE06 relaxations and searches for lower states under strain of the perfect supercell, in the DFT code, 3 runs (168 atoms): 36 to 72 s each on one H200.", "HSE06 relaxations and searches for lower states under strain of the perfect supercell, in the DFT code (168 atoms): 38 s on one H100.", "HSE06 relaxations and searches for lower states under strain, in the DFT code, 2 runs (169 atoms): 143 to 176 s each on one H100.", "DD-r²SCAN relaxation and search for lower states of the perfect supercell, in the DFT code (168 atoms): 33 s on one H100.", "DD-r²SCAN relaxation and search for lower states, in the DFT code, 2 runs (169 atoms): 42 to 48 s each on one H100.", "r²SCAN relaxation and search for lower states of the perfect supercell, in the DFT code (168 atoms): 95 s on 8 vCPUs (AMD EPYC).", "r²SCAN relaxation and search for lower states, in the DFT code, 2 runs (169 atoms): 135 to 342 s each on 8 vCPUs (AMD EPYC 9755, Intel Xeon)."]}